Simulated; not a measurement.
{"material": "I4/m Nb₂₁S₈(110) on Fm-3m LiI(100)", "family": "metals on semiconductors and insulators", "design": {"substrate": "LiI", "film": "Nb21S8", "fit": 1}, "method": "One abrupt interface between two stoichiometric slabs in vacuum, at 0 K, with the film strained to the substrate. Indices are on the axes of each space group's standard setting. Each crystal was relaxed beforehand in r²SCAN+rVV10 in VASP. The learned potential PET-MAD ranked its faces and endings, and with D3 chose the arrangement, and but for magnetic metals and some other magnets set the film's thinning and inner displacements and each slab's far face, which DFT holds as they are. r²SCAN+rVV10 in our DFT code (PAW, 480 eV, dipole correction) relaxed up to 6 Å on each side of the interface, and the same atoms of each slab alone, for up to three pairs of endings. The values are those of the pair with the highest work of separation less the cost of its two cuts, which is the potential's less what the bare slabs gain in DFT. That pair's bare film is then compared, by its shape, with a table, made once beforehand, of the substrates that this library's calculations relaxed for the same cut of its face. Here the most like of them lies clearly above the lowest in a cell that tiles this one, of those with no more paired anions. So the film is also started from that lowest slab, strained to fit, and relaxed and run in the same way as the search's. It ends 0.18 J/m² lower, so the work of separation, the film's bare levels and the dipole are that film's. Band edges are those of the unstrained bulk crystals in HSE06, plus any spin–orbit shift, lined up by the atoms' potentials in each slab's middle, and followed to the interface along any field there. The spin–orbit shifts of LiI are from r²SCAN in VASP.", "check_against_measurements": {"summary": "The barriers were compared with published measurements on 249 pairs, whatever face was measured and with a pair's two barriers related by its measured gap, and were 0.45 eV off for electrons and 0.53 for holes (root mean square), with the largest misses on wide gaps. Their differences between two substrates under one metal beat predicting none, though for electrons only narrowly without the gaps of over 5 eV, but those between two metals on one substrate didn't: they were 0.44 eV off against 0.38, though 70% of those measured at 0.2 eV or more had the right sign. The works were compared with those of 62 pairs, mostly from liquid drops on ceramics or glass and then raised by 28% (the median by which the solid metals' calculated surface energies exceed their liquids' measured surface tensions), and were 0.76 J/m² too high on average, most of all on nitrides, SiC and diamond, and their differences were worse than predicting none (1.04 against 0.54 J/m²). The dipole is unchecked. Where two metals' barriers were calculated to differ by 0.65 eV or more, the measured difference was typically a third of that, so a ranking of metals is the calculation's, and may not hold in real contacts. The 25 electron barriers that were calculated at 0.6 eV or less, with 1.5 eV or more for holes, were 0.5 eV too low on average. About a fifth of the library was added after this comparison: most of its magnets, ordered alloys and semimetals, every crystal of over 24 atoms, and those with Pr, Nd or a noble gas. Eleven electron barriers with those metals, seven of them Cr's, were then 0.77 eV off, or 0.43 without Cr on BN, which was 2.2 eV too low. Three more were stopped unfinished.", "properties": {"electron barrier": {"bar": "missed, with an error in a change of substrate of 0.63 eV, against a bar of 0.40 and 1.31 for predicting no change", "least_change_taken_as_resolved": "0.65 eV"}, "hole barrier": {"bar": "missed, with an error in a change of substrate of 0.80 eV, against a bar of 0.40 and 1.71 for predicting no change", "least_change_taken_as_resolved": "0.8 eV"}}, "failed": {"a barrier's change between two metals on one substrate": "an error of 0.44 eV, against a bar of 0.40 and 0.38 for predicting no change", "work of separation": "an error in a change of 1.04 J/m², against a bar of 0.45 and 0.54 for predicting no change"}}, "known_limit": "Against measurements of liquid metals on crystals with a gap, this method's works of separation did worse than predicting no change. They are those of ideal, clean faces, and can be many times the measured ones, above all on diamond, SiC and nitrides. Our DFT code often warns that a k-mesh, which is shifted off Γ, lacks the crystal's symmetry. For 107 bulk crystals with that warning, the HSE06 gaps were within 0.1 eV of VASP's. Its effect on the slabs is untested.", "warnings": ["Only those faces of Nb₂₁S₈ that have small cells were tried, so it may have one of lower energy.", "Nothing tests how far the two crystals would react in time, or whether this interface could be grown. Other faces, endings or oxygen contents can give very different values."], "caution": "Some of these results are doubtful; see the notes after them.", "substrate": {"formula": "LiI", "space_group": "Fm-3m", "lattice_lengths_A": [5.97, 5.97, 5.97], "face": "(100)", "cells_in_the_ending": 1, "outer_planes_before_relaxing": "LiI, LiI at 3.0 Å", "on_the_relaxed_bare_face": "each element's outermost atom lies at a depth of 0.0 Å for I and 0.3 Å for Li", "hse06_gap_eV": 4.96, "r2scan_rvv10_gap_without_spin_orbit_coupling_eV": 4.96, "spin_orbit_coupling_included": true, "bare_ionisation_energy_eV": 6.12, "bare_electron_affinity_eV": 1.16}, "film": {"formula": "Nb21S8", "space_group": "I4/m", "lattice_lengths_A": [16.8, 16.8, 3.359], "face": "(110)", "cells_in_the_ending": 1, "outer_planes_before_relaxing": "Nb, Nb at 0.5 Å, Nb₂ at 1.4 Å, NbS at 2.0 Å", "on_the_relaxed_bare_face": "each element's outermost atom lies at a depth of 0.0 Å for S and 0.0 Å for Nb", "note": "The lattice lengths are the unstrained crystal's, and the bare levels the strained film's.", "bare_work_function_eV": 3.74}, "fit": "4 cells of Nb₂₁S₈(110) on 9 of LiI(100), with [1-13] along [011], in 160.4 Å² and 242 atoms; the film is strained by +4.6% and −4.0% in the plane and −0.1% along its normal", "values": {"electron_barrier_eV": 1.91, "hole_barrier_eV": 3.05, "work_of_separation_J_per_m2": 0.66, "shortest_distance_across_A": 2.83, "interface_dipole_eV": 0.68}, "standard_errors": {}, "definitions": {"electron_barrier_eV": "The substrate's conduction edge less the Fermi level.", "hole_barrier_eV": "The Fermi level less the substrate's valence edge.", "work_of_separation_J_per_m2": "The energy to part the interface into two relaxed slabs, with the film still strained.", "shortest_distance_across_A": "The shortest distance between an atom of the substrate and one of the film.", "interface_dipole_eV": "How far joining raises the film's levels against the substrate's, from where a common vacuum level puts them."}, "search": ["the learned potential PET-MAD, with D3's dispersion, relaxed 32 placings of 2 pairs of endings, and has a work of separation of 1.00 J/m² for this one, against its own bare slabs", "LiI ends, before relaxing and in one cell of its face, in LiI, LiI at 3.0 Å", "Nb₂₁S₈ ends, before relaxing and in one cell of its face, in Nb, Nb at 0.5 Å, Nb₂ at 1.4 Å, NbS at 2.0 Å"], "other_endings": ["with Nb₂₁S₈ ending in Nb₂S, S at 0.6 Å, NbS at 1.4 Å, Nb₃ at 2.4 Å, the search's own cells rank 0.37 J/m² behind in the same DFT, and that pair was taken no further"], "bonding": "shortest distance across 2.83 Å (Nb–Li, the film's atom first); contacts within 1.17 times their covalent radii and 0.7 Å of both atoms' shortest: Nb–Li 17.5 per nm² at 2.83–3.37 Å, Nb–I 10.0 per nm² at 2.88–3.23 Å", "structure": {"cell_A": [[-12.665, 0.0, 0.0], [-4.222, -12.665, 0.0], [0.0, 0.0, 44.8]], "symbols": "Li I Li I Li I Li I Li I Li I Li I Li I Li I Li I Li I Li I Li I Li I Li I Li I Li I Li I Li I Li I Li I Li I Li I Li I Li I Li I Li I Li I Li I Li I Li I Li I Li I Li I Li I Li I Li I Li I Li I Li I Li I Li I Li I Li I Li I Li I Li I Li I Li I Li I Li I Li I Li I Li I Li I Li I Li I Li I Li I Li I Li I Li I Li I S Nb Nb S Nb S Nb Nb Nb S Nb S Nb Nb S Nb Nb Nb Nb S Nb Nb Nb Nb S Nb Nb Nb Nb S Nb Nb S Nb S Nb Nb Nb S Nb S Nb Nb S Nb Nb Nb Nb S Nb Nb Nb Nb S Nb Nb Nb Nb S Nb Nb S Nb S Nb Nb Nb S Nb S Nb Nb S Nb Nb Nb Nb S Nb Nb Nb Nb S Nb Nb Nb Nb S Nb Nb S Nb S Nb Nb Nb S Nb S Nb Nb S Nb Nb Nb Nb S Nb Nb Nb Nb S Nb Nb Nb Nb", "substrate_atoms": 126, "positions_from_the_learned_potential_A": [[-12.66, -8.44, 7.09], [-10.55, -6.34, 6.83], [-10.54, -6.33, 9.76], [-12.66, -8.45, 9.89], [-12.66, -8.44, 12.81], [-10.55, -6.33, 12.81], [-10.55, -6.33, 15.79], [-12.66, -8.44, 15.79], [-12.66, -8.44, 18.78], [-10.55, -6.33, 18.78], [-10.36, -6.32, 21.54], [-12.78, -8.42, 21.74], [-12.63, -8.18, 24.41], [-10.53, -6.21, 24.49], [-12.66, -4.22, 7.09], [-10.55, -2.11, 6.83], [-10.54, -2.1, 9.76], [-12.66, -4.22, 9.89], [-12.66, -4.22, 12.81], [-10.55, -2.11, 12.81], [-10.55, -2.11, 15.79], [-12.66, -4.22, 15.79], [-12.66, -4.22, 18.78], [-10.55, -2.11, 18.78], [-10.39, -2.1, 21.51], [-12.79, -4.2, 21.85], [-12.76, -4.18, 24.64], [-10.32, -2.18, 24.45], [-8.44, -8.44, 7.09], [-6.33, -6.34, 6.83], [-6.32, -6.33, 9.76], [-8.44, -8.45, 9.89], [-8.44, -8.44, 12.81], [-6.33, -6.33, 12.81], [-6.33, -6.33, 15.79], [-8.44, -8.44, 15.79], [-8.44, -8.44, 18.78], [-6.33, -6.33, 18.78], [-6.43, -6.4, 21.53], [-8.42, -8.47, 21.8], [-9.74, -8.73, 26.1], [-6.69, -5.72, 25.43], [-8.44, -4.22, 7.09], [-6.33, -2.11, 6.83], [-6.32, -2.1, 9.76], [-8.44, -4.22, 9.89], [-8.44, -4.22, 12.81], [-6.33, -2.11, 12.81], [-6.33, -2.11, 15.79], [-8.44, -4.22, 15.79], [-8.44, -4.22, 18.78], [-6.33, -2.11, 18.78], [-6.42, -2.1, 21.5], [-8.35, -4.24, 21.74], [-8.03, -3.19, 25.98], [-5.69, -1.99, 25.31], [-12.66, -12.66, 7.09], [-10.55, -10.56, 6.83], [-10.54, -10.55, 9.76], [-8.44, -0.0, 9.89], [-8.44, 0.0, 12.81], [-10.55, -10.55, 12.81], [-10.55, -10.55, 15.79], [-8.44, 0.0, 15.79], [-8.44, 0.0, 18.78], [-10.55, -10.55, 18.78], [-10.56, -10.55, 21.54], [-8.39, -0.02, 21.71], [-11.28, -12.56, 26.17], [-10.68, -10.58, 24.47], [-4.22, -8.44, 7.09], [-14.77, -6.34, 6.83], [-14.76, -6.33, 9.76], [-4.22, -8.45, 9.89], [-4.22, -8.44, 12.81], [-2.11, -6.33, 12.81], [-2.11, -6.33, 15.79], [-4.22, -8.44, 15.79], [-4.22, -8.44, 18.78], [-2.11, -6.33, 18.78], [-2.21, -6.33, 21.51], [-4.24, -8.44, 22.06], [-3.74, -8.75, 25.07], [-2.33, -6.43, 25.08], [-4.22, -4.22, 7.09], [-2.11, -2.11, 6.83], [-2.1, -2.1, 9.76], [-4.22, -4.22, 9.89], [-4.22, -4.22, 12.81], [-2.11, -2.11, 12.81], [-2.11, -2.11, 15.79], [-4.22, -4.22, 15.79], [-4.22, -4.22, 18.78], [-2.11, -2.11, 18.78], [-2.07, -2.04, 21.55], [-4.24, -4.22, 21.96], [-4.35, -4.39, 24.69], [-1.93, -1.85, 24.94], [-8.44, -12.66, 7.09], [-6.33, -10.56, 6.83], [-6.32, -10.55, 9.76], [-4.22, -0.0, 9.89], [-4.22, 0.0, 12.81], [-6.33, -10.55, 12.81], [-6.33, -10.55, 15.79], [-4.22, 0.0, 15.79], [-4.22, 0.0, 18.78], [-6.33, -10.55, 18.78], [-6.32, -10.48, 21.54], [-4.17, -0.03, 21.87], [-8.43, -12.33, 24.68], [-6.25, -10.52, 24.91], [-16.88, -12.66, 7.09], [-14.77, -10.56, 6.83], [-14.76, -10.55, 9.76], [-12.66, -0.0, 9.89], [-12.66, 0.0, 12.81], [-14.78, -10.55, 12.81], [-14.78, -10.55, 15.79], [0.0, 0.0, 15.79], [-0.0, -0.0, 18.78], [-14.78, -10.55, 18.78], [-14.74, -10.66, 21.51], [-4.21, -12.63, 21.9], [-16.78, -12.51, 25.01], [-14.56, -10.86, 24.77], [-7.93, -10.03, 37.97], [-4.1, -10.21, 37.59], [-7.05, -1.51, 37.4], [-15.55, -12.44, 37.18], [-6.2, -8.87, 36.51], [-12.29, -12.03, 36.48], [-4.58, -11.59, 35.47], [-5.73, -0.21, 35.53], [-14.31, -11.1, 35.39], [-6.63, -10.51, 34.58], [-8.35, -1.01, 34.51], [-3.65, -10.2, 33.59], [-7.38, -8.51, 33.23], [-15.2, -12.44, 33.09], [-10.78, -12.58, 33.11], [-5.61, -11.18, 32.4], [-12.8, -11.71, 31.95], [-15.82, -10.41, 31.07], [-8.76, -9.83, 30.86], [-7.96, -1.13, 30.41], [-6.11, -9.12, 30.39], [-10.38, -0.1, 29.89], [-4.84, -11.48, 29.15], [-12.29, -11.98, 28.69], [-7.32, -10.46, 28.55], [-6.37, -1.84, 28.36], [-15.23, -10.71, 27.78], [-5.42, -9.36, 27.44], [-9.93, -0.48, 26.81], [-4.77, -0.54, 37.97], [-0.93, -0.71, 37.59], [-8.1, -4.68, 37.4], [-12.38, -2.94, 37.18], [-7.26, -12.04, 36.51], [-9.12, -2.53, 36.48], [-1.41, -2.1, 35.47], [-6.79, -3.38, 35.53], [-11.14, -1.6, 35.39], [-3.46, -1.01, 34.58], [-9.41, -4.17, 34.51], [-0.48, -0.7, 33.59], [-8.43, -11.68, 33.23], [-12.04, -2.94, 33.09], [-7.62, -3.08, 33.11], [-2.44, -1.69, 32.4], [-9.62, -2.2, 31.95], [-12.66, -0.9, 31.08], [-5.65, -0.28, 30.79], [-8.98, -4.28, 30.44], [-7.21, -12.26, 30.35], [-11.4, -3.27, 29.93], [-1.67, -1.97, 29.2], [-9.07, -2.51, 28.68], [-4.09, -0.85, 28.5], [-7.4, -5.05, 28.33], [-12.08, -1.24, 27.91], [-6.44, -12.48, 27.23], [-10.76, -3.71, 26.87], [-5.82, -3.7, 37.97], [-1.99, -3.88, 37.59], [-9.16, -7.84, 37.4], [-13.44, -6.11, 37.18], [-4.09, -2.54, 36.51], [-10.18, -5.7, 36.48], [-2.47, -5.26, 35.47], [-7.84, -6.55, 35.53], [-12.2, -4.77, 35.39], [-4.52, -4.18, 34.58], [-10.46, -7.34, 34.51], [-1.54, -3.87, 33.59], [-5.27, -2.18, 33.23], [-13.09, -6.1, 33.09], [-8.67, -6.25, 33.11], [-3.5, -4.85, 32.4], [-10.67, -5.36, 31.98], [-13.73, -4.07, 31.09], [-6.67, -3.44, 30.79], [-10.09, -7.43, 30.52], [-4.05, -2.73, 30.34], [-12.49, -6.43, 29.94], [-2.71, -5.11, 29.13], [-10.09, -5.67, 28.77], [-5.11, -4.09, 28.49], [-8.46, -8.15, 28.63], [-13.05, -4.36, 27.95], [-3.24, -2.94, 27.33], [-11.81, -6.72, 26.99], [-6.88, -6.87, 37.97], [-3.04, -7.04, 37.59], [-10.21, -11.01, 37.4], [-14.49, -9.28, 37.18], [-5.15, -5.71, 36.51], [-11.23, -8.87, 36.48], [-3.52, -8.43, 35.47], [-8.9, -9.71, 35.53], [-13.25, -7.93, 35.39], [-5.57, -7.35, 34.58], [-11.52, -10.51, 34.51], [-2.59, -7.04, 33.59], [-6.32, -5.34, 33.23], [-14.15, -9.27, 33.09], [-9.73, -9.41, 33.11], [-4.55, -8.02, 32.4], [-11.74, -8.55, 31.98], [-14.79, -7.24, 31.06], [-7.69, -6.61, 30.85], [-11.14, -10.62, 30.45], [-5.08, -5.89, 30.34], [-13.54, -9.6, 29.88], [-3.72, -8.3, 29.13], [-11.17, -8.79, 28.77], [-6.17, -7.29, 28.58], [-9.59, -11.31, 28.44], [-14.12, -7.58, 27.76], [-4.37, -6.2, 27.28], [-12.69, -10.02, 26.82]], "relaxed_positions_A": [[-12.66, -8.44, 7.09], [-10.55, -6.34, 6.83], [-10.54, -6.33, 9.76], [-12.66, -8.45, 9.89], [-12.66, -8.44, 12.81], [-10.55, -6.33, 12.81], [-10.55, -6.33, 15.79], [-12.66, -8.44, 15.79], [-12.66, -8.44, 18.78], [-10.55, -6.33, 18.78], [-10.46, -6.35, 21.66], [-12.78, -8.44, 21.74], [-12.76, -8.13, 24.52], [-10.55, -6.31, 24.54], [-12.66, -4.22, 7.09], [-10.55, -2.11, 6.83], [-10.54, -2.1, 9.76], [-12.66, -4.22, 9.89], [-12.66, -4.22, 12.81], [-10.55, -2.11, 12.81], [-10.55, -2.11, 15.79], [-12.66, -4.22, 15.79], [-12.66, -4.22, 18.78], [-10.55, -2.11, 18.78], [-10.53, -2.09, 21.66], [-12.77, -4.18, 21.87], [-12.91, -4.35, 24.86], [-10.08, -2.21, 24.56], [-8.44, -8.44, 7.09], [-6.33, -6.34, 6.83], [-6.32, -6.33, 9.76], [-8.44, -8.45, 9.89], [-8.44, -8.44, 12.81], [-6.33, -6.33, 12.81], [-6.33, -6.33, 15.79], [-8.44, -8.44, 15.79], [-8.44, -8.44, 18.78], [-6.33, -6.33, 18.78], [-6.44, -6.41, 21.63], [-8.44, -8.48, 21.73], [-9.71, -8.67, 26.17], [-6.7, -5.77, 25.56], [-8.44, -4.22, 7.09], [-6.33, -2.11, 6.83], [-6.32, -2.1, 9.76], [-8.44, -4.22, 9.89], [-8.44, -4.22, 12.81], [-6.33, -2.11, 12.81], [-6.33, -2.11, 15.79], [-8.44, -4.22, 15.79], [-8.44, -4.22, 18.78], [-6.33, -2.11, 18.78], [-6.46, -2.12, 21.6], [-8.41, -4.26, 21.67], [-7.94, -3.28, 26.11], [-5.63, -1.99, 25.42], [-12.66, -12.66, 7.09], [-10.55, -10.56, 6.83], [-10.54, -10.55, 9.76], [-8.44, -0.0, 9.89], [-8.44, 0.0, 12.81], [-10.55, -10.55, 12.81], [-10.55, -10.55, 15.79], [-8.44, 0.0, 15.79], [-8.44, 0.0, 18.78], [-10.55, -10.55, 18.78], [-10.6, -10.55, 21.66], [-8.41, -0.02, 21.66], [-11.23, -12.56, 26.24], [-10.65, -10.56, 24.56], [-4.22, -8.44, 7.09], [-14.77, -6.34, 6.83], [-14.76, -6.33, 9.76], [-4.22, -8.45, 9.89], [-4.22, -8.44, 12.81], [-2.11, -6.33, 12.81], [-2.11, -6.33, 15.79], [-4.22, -8.44, 15.79], [-4.22, -8.44, 18.78], [-2.11, -6.33, 18.78], [-2.27, -6.35, 21.72], [-4.28, -8.45, 21.78], [-2.97, -8.64, 25.9], [-2.42, -6.3, 24.75], [-4.22, -4.22, 7.09], [-2.11, -2.11, 6.83], [-2.1, -2.1, 9.76], [-4.22, -4.22, 9.89], [-4.22, -4.22, 12.81], [-2.11, -2.11, 12.81], [-2.11, -2.11, 15.79], [-4.22, -4.22, 15.79], [-4.22, -4.22, 18.78], [-2.11, -2.11, 18.78], [-2.07, -2.03, 21.71], [-4.31, -4.14, 21.87], [-4.47, -4.41, 24.69], [-1.81, -1.78, 25.11], [-8.44, -12.66, 7.09], [-6.33, -10.56, 6.83], [-6.32, -10.55, 9.76], [-4.22, -0.0, 9.89], [-4.22, 0.0, 12.81], [-6.33, -10.55, 12.81], [-6.33, -10.55, 15.79], [-4.22, 0.0, 15.79], [-4.22, 0.0, 18.78], [-6.33, -10.55, 18.78], [-6.3, -10.51, 21.67], [-4.18, -0.01, 21.85], [-8.42, -12.34, 24.73], [-6.28, -10.48, 24.96], [-16.88, -12.66, 7.09], [-14.77, -10.56, 6.83], [-14.76, -10.55, 9.76], [-12.66, -0.0, 9.89], [-12.66, 0.0, 12.81], [-14.78, -10.55, 12.81], [-14.78, -10.55, 15.79], [0.0, 0.0, 15.79], [0.0, 0.0, 18.78], [-14.78, -10.55, 18.78], [-14.81, -10.61, 21.64], [-4.21, -12.65, 21.8], [-16.79, -12.19, 25.54], [-14.54, -10.91, 24.84], [-7.94, -10.0, 38.13], [-4.1, -10.17, 37.74], [-7.05, -1.48, 37.55], [-15.55, -12.41, 37.34], [-6.21, -8.84, 36.66], [-12.29, -12.0, 36.63], [-4.58, -11.56, 35.62], [-5.74, -0.18, 35.68], [-14.31, -11.07, 35.54], [-6.63, -10.48, 34.74], [-8.35, -0.97, 34.66], [-3.65, -10.17, 33.74], [-7.38, -8.47, 33.38], [-15.21, -12.4, 33.24], [-10.79, -12.54, 33.26], [-5.61, -11.15, 32.55], [-12.81, -11.69, 32.09], [-15.82, -10.38, 31.19], [-8.71, -9.81, 31.05], [-7.92, -1.14, 30.55], [-6.08, -9.09, 30.48], [-10.34, -0.09, 30.06], [-4.82, -11.47, 29.28], [-12.24, -11.99, 28.81], [-7.25, -10.43, 28.66], [-6.26, -1.89, 28.5], [-15.19, -10.73, 28.0], [-5.42, -9.39, 27.49], [-9.88, -0.45, 26.93], [-4.77, -0.5, 38.13], [-0.93, -0.67, 37.74], [-8.1, -4.64, 37.55], [-12.39, -2.91, 37.34], [-7.26, -12.0, 36.66], [-9.12, -2.5, 36.63], [-1.42, -2.06, 35.62], [-6.79, -3.35, 35.68], [-11.15, -1.57, 35.54], [-3.46, -0.98, 34.74], [-9.41, -4.14, 34.66], [-0.48, -0.67, 33.74], [-8.44, -11.64, 33.38], [-12.04, -2.9, 33.24], [-7.62, -3.05, 33.26], [-2.45, -1.65, 32.55], [-9.64, -2.19, 32.1], [-12.66, -0.88, 31.21], [-5.6, -0.29, 31.0], [-8.94, -4.31, 30.59], [-7.19, -12.25, 30.48], [-11.37, -3.27, 30.1], [-1.63, -1.96, 29.33], [-9.06, -2.54, 28.83], [-4.04, -0.89, 28.59], [-7.29, -5.11, 28.5], [-12.0, -1.24, 28.08], [-6.51, -12.43, 27.35], [-10.78, -3.59, 27.02], [-5.83, -3.67, 38.13], [-1.99, -3.84, 37.74], [-9.16, -7.81, 37.55], [-13.44, -6.08, 37.34], [-4.1, -2.5, 36.66], [-10.18, -5.67, 36.63], [-2.47, -5.23, 35.62], [-7.85, -6.51, 35.68], [-12.2, -4.73, 35.54], [-4.52, -4.15, 34.74], [-10.46, -7.3, 34.66], [-1.54, -3.83, 33.74], [-5.27, -2.14, 33.38], [-13.09, -6.07, 33.24], [-8.67, -6.21, 33.26], [-3.5, -4.82, 32.55], [-10.69, -5.37, 32.1], [-13.72, -4.06, 31.22], [-6.63, -3.45, 31.0], [-10.01, -7.46, 30.65], [-4.03, -2.74, 30.46], [-12.43, -6.43, 30.1], [-2.65, -5.1, 29.27], [-10.07, -5.7, 28.88], [-5.04, -4.11, 28.57], [-8.33, -8.17, 28.73], [-12.98, -4.34, 28.13], [-3.28, -2.91, 27.41], [-11.79, -6.7, 27.1], [-6.88, -6.83, 38.13], [-3.04, -7.01, 37.74], [-10.22, -10.97, 37.55], [-14.5, -9.24, 37.34], [-5.15, -5.67, 36.66], [-11.24, -8.83, 36.63], [-3.53, -8.39, 35.62], [-8.9, -9.68, 35.68], [-13.26, -7.9, 35.54], [-5.58, -7.31, 34.74], [-11.52, -10.47, 34.66], [-2.6, -7.0, 33.74], [-6.32, -5.31, 33.38], [-14.15, -9.23, 33.24], [-9.73, -9.38, 33.26], [-4.56, -7.98, 32.55], [-11.75, -8.54, 32.11], [-14.77, -7.22, 31.2], [-7.64, -6.62, 31.04], [-11.08, -10.63, 30.59], [-5.05, -5.89, 30.46], [-13.47, -9.6, 30.05], [-3.67, -8.28, 29.24], [-11.09, -8.8, 28.88], [-6.05, -7.31, 28.59], [-9.48, -11.34, 28.53], [-13.99, -7.61, 28.12], [-4.27, -6.14, 27.38], [-12.69, -10.02, 26.97]], "largest_force_eV_per_A": 0.048}, "notes_on_the_results": {"warnings": ["The joined cell has rearranged, moving an atom of Li in LiI by 2.1 Å, and another search could end elsewhere.", "The crystals have begun to react or mix, and the values include that. These atoms have lost at least half of their shortest bonds to their own crystal, and are bonded to the other: 3 Li of LiI (from I to Nb) and 1 I of LiI (from Li to Nb).", "Alone, the slab of Nb₂₁S₈ has rearranged, moving an atom of S by 1.9 Å. Its bare levels are that slab's, and the work is measured against it.", "The joined cell is the search's own, and wasn't started again from the lower bare film, so it may not be the lowest. A lower one would have a higher work, and could have another line-up and dipole.", "The comparison with measurements had each search's own bare slabs and joined cell, so it doesn't test a work that is found this way."]}, "run_times": ["structure search with the learned potential PET-MAD and D3 (242 atoms): 754 s on 16 vCPUs (AMD EPYC).", "r²SCAN+rVV10 potentials and edges of a bulk crystal in our DFT code (2 atoms): 4 s on 16 vCPUs (AMD EPYC).", "HSE06 band edges of a bulk crystal in our DFT code (2 atoms): 6 s on 16 vCPUs (AMD EPYC).", "r²SCAN+rVV10 relaxation of a slab in our DFT code, 5 runs (116 to 242 atoms): 110 to 3,545 s each on 16 vCPUs (AMD EPYC, Intel Xeon).", "r²SCAN+rVV10 single point of a slab in our DFT code, 2 runs (242 atoms): 737 to 764 s each on 60 vCPUs (Intel Xeon).", "r²SCAN+rVV10 single point of a slab in our DFT code, 3 runs (116 to 126 atoms): 154 to 312 s each on 16 vCPUs (AMD EPYC).", "r²SCAN+rVV10 relaxation of the film that starts from the table's slab in our DFT code (116 atoms): 381 s on 16 vCPUs (Intel Xeon).", "r²SCAN+rVV10 single point of the film that starts from the table's slab in our DFT code (116 atoms): 312 s on 16 vCPUs (Intel Xeon).", "HSE06 band edges of LiI, at listed points and over the zone, in our DFT code (2 atoms): 10 s on 16 vCPUs (AMD EPYC)."]}